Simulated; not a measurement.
{"material": "Fd-3m LaPt₂(100) on P4/nmm BiOI(001)", "family": "metals on semiconductors and insulators", "design": {"substrate": "BiOI", "film": "LaPt2", "fit": 1}, "method": "One abrupt interface between two stoichiometric slabs in vacuum, at 0 K, with the film strained to the substrate. Indices are on the axes of each space group's standard setting. Each crystal was relaxed beforehand in r²SCAN+rVV10 in VASP. The learned potential PET-MAD ranked its faces and endings, and with D3 chose the arrangement, and but for magnetic metals and some other magnets set the film's thinning and inner displacements and each slab's far face, which DFT holds as they are. r²SCAN+rVV10 in our DFT code (PAW, 480 eV, dipole correction) relaxed up to 6 Å on each side of the interface, and the same atoms of each slab alone, for up to three pairs of endings. The values are those of the pair with the highest work of separation less the cost of its two cuts, which is the potential's less what the bare slabs gain in DFT. Band edges are those of the unstrained bulk crystals in HSE06, plus any spin–orbit shift, lined up by the atoms' potentials in each slab's middle, and followed to the interface along any field there. The spin–orbit shifts of BiOI are HSE06's own, on that build. They're how far the whole zone's edges move, against the mean potential, when the coupling is turned on.", "check_against_measurements": {"summary": "The barriers were compared with published measurements on 249 pairs, whatever face was measured and with a pair's two barriers related by its measured gap, and were 0.45 eV off for electrons and 0.53 for holes (root mean square), with the largest misses on wide gaps. Their differences between two substrates under one metal beat predicting none, though for electrons only narrowly without the gaps of over 5 eV, but those between two metals on one substrate didn't: they were 0.44 eV off against 0.38, though 70% of those measured at 0.2 eV or more had the right sign. The works were compared with those of 62 pairs, mostly from liquid drops on ceramics or glass and then raised by 28% (the median by which the solid metals' calculated surface energies exceed their liquids' measured surface tensions), and were 0.76 J/m² too high on average, most of all on nitrides, SiC and diamond, and their differences were worse than predicting none (1.04 against 0.54 J/m²). The dipole is unchecked. Where two metals' barriers were calculated to differ by 0.65 eV or more, the measured difference was typically a third of that, so a ranking of metals is the calculation's, and may not hold in real contacts. The 25 electron barriers that were calculated at 0.6 eV or less, with 1.5 eV or more for holes, were 0.5 eV too low on average. About a fifth of the library was added after this comparison: most of its magnets, ordered alloys and semimetals, every crystal of over 24 atoms, and those with Pr, Nd or a noble gas. Eleven electron barriers with those metals, seven of them Cr's, were then 0.77 eV off, or 0.43 without Cr on BN, which was 2.2 eV too low. Three more were stopped unfinished.", "properties": {"electron barrier": {"bar": "missed, with an error in a change of substrate of 0.63 eV, against a bar of 0.40 and 1.31 for predicting no change", "least_change_taken_as_resolved": "0.65 eV"}, "hole barrier": {"bar": "missed, with an error in a change of substrate of 0.80 eV, against a bar of 0.40 and 1.71 for predicting no change", "least_change_taken_as_resolved": "0.8 eV"}}, "failed": {"a barrier's change between two metals on one substrate": "an error of 0.44 eV, against a bar of 0.40 and 0.38 for predicting no change", "work of separation": "an error in a change of 1.04 J/m², against a bar of 0.45 and 0.54 for predicting no change"}}, "known_limit": "Against measurements of liquid metals on crystals with a gap, this method's works of separation did worse than predicting no change. They are those of ideal, clean faces, and can be many times the measured ones, above all on diamond, SiC and nitrides.", "warnings": ["Nothing tests how far the two crystals would react in time, or whether this interface could be grown. Other faces, endings or oxygen contents can give very different values."], "caution": "Some of these results are doubtful; see the notes after them.", "substrate": {"formula": "BiOI", "space_group": "P4/nmm", "lattice_lengths_A": [3.995, 3.995, 9.234], "face": "(001)", "cells_in_the_ending": 1, "outer_planes_before_relaxing": "I, Bi at 1.8 Å", "on_the_relaxed_bare_face": "each element's outermost atom lies at a depth of 0.0 Å for I, 1.9 Å for Bi and 3.1 Å for O", "hse06_gap_eV": 1.89, "r2scan_rvv10_gap_without_spin_orbit_coupling_eV": 1.91, "spin_orbit_coupling_included": true, "bare_ionisation_energy_eV": 6.88, "bare_electron_affinity_eV": 4.99}, "film": {"formula": "LaPt2", "space_group": "Fd-3m", "lattice_lengths_A": [7.801, 7.801, 7.801], "face": "(100)", "cells_in_the_ending": 1, "outer_planes_before_relaxing": "La, Pt₂ at 1.0 Å, La at 2.0 Å, Pt₂ at 2.9 Å", "on_the_relaxed_bare_face": "each element's outermost atom lies at a depth of 0.0 Å for La and 0.9 Å for Pt", "note": "The lattice lengths are the unstrained crystal's, and the bare levels the strained film's.", "bare_work_function_eV": 2.69}, "fit": "1 cell of LaPt₂(100) on 2 of BiOI(001), with [01-1] along [110], in 31.9 Å² and 42 atoms; the film is strained by +2.4% and +2.4% in the plane and −3.1% along its normal", "values": {"electron_barrier_eV": null, "hole_barrier_eV": null, "work_of_separation_J_per_m2": null, "shortest_distance_across_A": 3.3, "interface_dipole_eV": null}, "standard_errors": {"electron_barrier_eV": null, "hole_barrier_eV": null, "interface_dipole_eV": null}, "definitions": {"electron_barrier_eV": "The substrate's conduction edge less the Fermi level.", "hole_barrier_eV": "The Fermi level less the substrate's valence edge.", "work_of_separation_J_per_m2": "The energy to part the interface into two relaxed slabs, with the film still strained.", "shortest_distance_across_A": "The shortest distance between an atom of the substrate and one of the film.", "interface_dipole_eV": "How far joining raises the film's levels against the substrate's, from where a common vacuum level puts them.", "standard_errors": "Rough allowances for tied endings, a field in a slab, charge in r²SCAN's bands or a semimetal's gap on the k-mesh. They aren't statistical, and leave out the method's own error."}, "search": ["BiOI ends, before relaxing and in one cell of its face, in I, Bi at 1.8 Å", "LaPt₂ ends, before relaxing and in one cell of its face, in La, Pt₂ at 1.0 Å, La at 2.0 Å, Pt₂ at 2.9 Å"], "other_endings": null, "bonding": "shortest distance across 3.30 Å (La–I, the film's atom first); contacts within 1.17 times their covalent radii and 0.7 Å of both atoms' shortest: La–I 12.5 per nm² at 3.30–3.46 Å", "structure": {"cell_A": [[3.995, 3.995, 0.0], [-3.995, 3.995, 0.0], [0.0, 0.0, 43.2]], "symbols": "I Bi O O Bi I I Bi O O Bi I I Bi O O Bi I I Bi O O Bi I Pt Pt La Pt Pt La Pt Pt La Pt Pt La Pt Pt La Pt Pt La", "substrate_atoms": 24, "positions_from_the_learned_potential_A": [[-2.0, 4.0, 7.19], [-0.0, 1.99, 9.04], [-0.0, 7.99, 10.26], [-2.0, 5.99, 10.26], [-2.0, 3.99, 11.48], [-0.0, 2.0, 13.32], [-2.0, 3.99, 16.43], [-0.0, 2.0, 18.27], [3.99, 4.0, 19.56], [1.99, 2.0, 19.56], [-2.0, 3.99, 20.64], [-0.0, 1.99, 23.01], [2.0, 4.0, 7.19], [-0.0, 5.99, 9.04], [-0.0, 3.99, 10.26], [2.0, 5.99, 10.26], [2.0, 3.99, 11.48], [-0.0, 5.99, 13.32], [2.0, 3.99, 16.43], [-0.0, 5.99, 18.27], [0.0, 3.98, 19.56], [2.0, 5.99, 19.56], [2.0, 4.0, 20.7], [0.0, 5.99, 22.76], [-0.92, 2.95, 36.01], [0.93, 1.09, 36.0], [2.0, 4.02, 35.67], [-0.98, 5.02, 34.27], [-2.99, 3.01, 34.27], [0.0, 2.01, 33.41], [3.0, 3.02, 32.45], [1.02, 5.0, 32.45], [-1.99, 4.01, 31.5], [2.99, 4.99, 30.53], [1.02, 3.03, 30.52], [0.01, 6.01, 29.68], [-0.98, 3.0, 28.7], [1.0, 1.01, 28.71], [2.0, 4.01, 27.44], [-0.91, 5.08, 26.92], [0.93, 6.93, 26.93], [-1.99, 4.0, 24.73]], "relaxed_positions_A": [[-2.0, 4.0, 7.19], [-0.0, 1.99, 9.04], [-0.0, 7.99, 10.26], [-2.0, 5.99, 10.26], [-2.0, 3.99, 11.48], [0.0, 2.0, 13.32], [-2.0, 3.99, 16.43], [0.0, 2.0, 18.27], [3.98, 4.0, 19.55], [1.99, 2.01, 19.55], [-2.0, 4.0, 20.63], [-0.0, 2.0, 23.03], [2.0, 4.0, 7.19], [-0.0, 5.99, 9.04], [-0.0, 3.99, 10.26], [2.0, 5.99, 10.26], [2.0, 3.99, 11.48], [0.0, 5.99, 13.32], [2.0, 3.99, 16.43], [0.0, 5.99, 18.27], [0.01, 3.99, 19.55], [2.0, 5.98, 19.55], [2.0, 3.99, 20.71], [0.0, 5.99, 22.75], [-0.92, 2.94, 36.0], [0.93, 1.09, 36.0], [2.0, 4.01, 35.66], [-0.98, 5.01, 34.26], [-2.99, 3.0, 34.26], [0.0, 2.01, 33.41], [3.0, 3.02, 32.44], [1.02, 4.99, 32.44], [-1.99, 4.01, 31.5], [2.99, 4.99, 30.53], [1.02, 3.02, 30.52], [0.01, 6.01, 29.67], [-0.97, 2.98, 28.68], [0.99, 1.03, 28.68], [2.0, 4.01, 27.46], [-0.92, 5.08, 26.93], [0.93, 6.93, 26.93], [-1.99, 4.0, 24.74]], "largest_force_eV_per_A": 0.024}, "notes_on_the_results": {"warnings": ["The Fermi level has reached r²SCAN's own conduction band, whose carriers hold it back, so the barriers are less sure. The edges are read just behind the relaxed atoms.", "The joined cell has rearranged, moving an atom of La in LaPt₂ by 3.0 Å, and another search could end elsewhere.", "The crystals have begun to react or mix, and the values include that. These atoms have lost at least half of their shortest bonds to their own crystal, and are bonded to the other: 1 La of LaPt₂ (from Pt to I).", "The comparison with measurements had no search of the whole zone, and took every spin–orbit shift from r²SCAN, so it doesn't test how the edges of BiOI are found here."], "why_null": "Values of work_of_separation_J_per_m2, other_endings, electron_barrier_eV, hole_barrier_eV and interface_dipole_eV that aren't known to be sound are left out."}, "run_times": ["structure search with the learned potential PET-MAD and D3 (42 atoms): 135 s on 16 vCPUs (AMD EPYC).", "r²SCAN+rVV10 potentials and edges of a bulk crystal in our DFT code (6 atoms): 7 s on 16 vCPUs (AMD EPYC).", "HSE06 band edges of a bulk crystal in our DFT code (6 atoms): 9 s on 16 vCPUs (Intel Xeon).", "r²SCAN+rVV10 relaxation of a slab in our DFT code, 7 runs (18 to 42 atoms): 27 to 249 s each on 16 vCPUs (Intel Xeon).", "r²SCAN+rVV10 single point of a slab in our DFT code, 7 runs (18 to 42 atoms): 20 to 154 s each on 16 vCPUs (Intel Xeon).", "HSE06 band edges of BiOI, at listed points and over the zone, in our DFT code (6 atoms): 17 s on 16 vCPUs (Intel Xeon).", "HSE06 band edges of BiOI over the zone, without and with spin–orbit coupling, each started from r²SCAN, in our DFT code (6 atoms): 41 s on 16 vCPUs (Intel Xeon)."]}